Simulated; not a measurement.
{"material": "P2₁3 PtAl(100) on Fm-3m GeTe(100)", "family": "metals on semiconductors and insulators", "design": {"substrate": "GeTe Fm-3m", "film": "PtAl", "fit": 1}, "method": "One abrupt interface between two stoichiometric slabs in vacuum, at 0 K, with the film strained to the substrate. Indices are on the axes of each space group's standard setting. Each crystal was relaxed beforehand in r²SCAN+rVV10 in VASP. The learned potential PET-MAD ranked its faces and endings, and with D3 chose the arrangement, and but for magnetic metals and some other magnets set the film's thinning and inner displacements and each slab's far face, which DFT holds as they are. r²SCAN+rVV10 in our DFT code (PAW, 480 eV, dipole correction) relaxed up to 6 Å on each side of the interface, and the same atoms of each slab alone, for up to three pairs of endings. The values are those of the pair with the highest work of separation less the cost of its two cuts, which is the potential's less what the bare slabs gain in DFT. Band edges are those of the unstrained bulk crystals in HSE06, plus any spin–orbit shift from r²SCAN in VASP, lined up by the atoms' potentials in each slab's middle, and followed to the interface along any field there.", "check_against_measurements": {"summary": "The barriers were compared with published measurements on 249 pairs, whatever face was measured and with a pair's two barriers related by its measured gap, and were 0.45 eV off for electrons and 0.53 for holes (root mean square), with the largest misses on wide gaps. Their differences between two substrates under one metal beat predicting none, though for electrons only narrowly without the gaps of over 5 eV, but those between two metals on one substrate didn't: they were 0.44 eV off against 0.38, though 70% of those measured at 0.2 eV or more had the right sign. The works were compared with those of 62 pairs, mostly from liquid drops on ceramics or glass and then raised by 28% (the median by which the solid metals' calculated surface energies exceed their liquids' measured surface tensions), and were 0.76 J/m² too high on average, most of all on nitrides, SiC and diamond, and their differences were worse than predicting none (1.04 against 0.54 J/m²). The dipole is unchecked. Where two metals' barriers were calculated to differ by 0.65 eV or more, the measured difference was typically a third of that, so a ranking of metals is the calculation's, and may not hold in real contacts. The 25 electron barriers that were calculated at 0.6 eV or less, with 1.5 eV or more for holes, were 0.5 eV too low on average. About a fifth of the library was added after this comparison: most of its magnets, ordered alloys and semimetals, every crystal of over 24 atoms, and those with Pr, Nd or a noble gas. Eleven electron barriers with those metals, seven of them Cr's, were then 0.77 eV off, or 0.43 without Cr on BN, which was 2.2 eV too low. Three more were stopped unfinished.", "properties": {"electron barrier": {"bar": "missed, with an error in a change of substrate of 0.63 eV, against a bar of 0.40 and 1.31 for predicting no change", "least_change_taken_as_resolved": "0.65 eV"}, "hole barrier": {"bar": "missed, with an error in a change of substrate of 0.80 eV, against a bar of 0.40 and 1.71 for predicting no change", "least_change_taken_as_resolved": "0.8 eV"}}, "failed": {"a barrier's change between two metals on one substrate": "an error of 0.44 eV, against a bar of 0.40 and 0.38 for predicting no change", "work of separation": "an error in a change of 1.04 J/m², against a bar of 0.45 and 0.54 for predicting no change"}}, "known_limit": "Against measurements of liquid metals on crystals with a gap, this method's works of separation did worse than predicting no change. They are those of ideal, clean faces, and can be many times the measured ones, above all on diamond, SiC and nitrides. Our DFT code often warns that a k-mesh, which is shifted off Γ, lacks the crystal's symmetry. For 107 bulk crystals with that warning, the HSE06 gaps were within 0.1 eV of VASP's. Its effect on the slabs is untested.", "warnings": ["Spin–orbit coupling may close or invert GeTe's gap, which these edges don't allow for, so they may be out by a few tenths of an eV.", "Nothing tests how far the two crystals would react in time, or whether this interface could be grown. Other faces, endings or oxygen contents can give very different values."], "caution": "Some of these results are doubtful; see the notes after them.", "substrate": {"formula": "GeTe", "space_group": "Fm-3m", "lattice_lengths_A": [5.945, 5.945, 5.945], "face": "(100)", "cells_in_the_ending": 1, "outer_planes_before_relaxing": "GeTe, GeTe at 3.0 Å", "on_the_relaxed_bare_face": "each element's outermost atom lies at a depth of 0.0 Å for Te and 0.2 Å for Ge", "hse06_gap_eV": 0.28, "r2scan_rvv10_gap_without_spin_orbit_coupling_eV": 0.12, "spin_orbit_coupling_included": true, "bare_ionisation_energy_eV": 4.32, "bare_electron_affinity_eV": 4.04}, "film": {"formula": "PtAl", "space_group": "P2_13", "lattice_lengths_A": [4.869, 4.869, 4.869], "face": "(100)", "cells_in_the_ending": 1, "outer_planes_before_relaxing": "PtAl, PtAl at 0.9 Å, PtAl at 2.4 Å", "on_the_relaxed_bare_face": "each element's outermost atom lies at a depth of 0.0 Å for Al and 0.0 Å for Pt", "note": "The lattice lengths are the unstrained crystal's, and the bare levels the strained film's.", "bare_work_function_eV": 4.59}, "fit": "4 cells of PtAl(100) on 5 of GeTe(100), with [001] along [01-3], in 88.3 Å² and 160 atoms; the film is strained by −3.5% and −3.5% in the plane and +3.8% along its normal", "values": {"electron_barrier_eV": 0.38, "hole_barrier_eV": -0.1, "work_of_separation_J_per_m2": 1.27, "shortest_distance_across_A": 2.54, "interface_dipole_eV": 0.17}, "standard_errors": {"electron_barrier_eV": 0.2, "hole_barrier_eV": 0.2, "interface_dipole_eV": 0.2}, "definitions": {"electron_barrier_eV": "The substrate's conduction edge less the Fermi level.", "hole_barrier_eV": "The Fermi level less the substrate's valence edge.", "work_of_separation_J_per_m2": "The energy to part the interface into two relaxed slabs, with the film still strained.", "shortest_distance_across_A": "The shortest distance between an atom of the substrate and one of the film.", "interface_dipole_eV": "How far joining raises the film's levels against the substrate's, from where a common vacuum level puts them.", "standard_errors": "Rough allowances for tied endings, a field in a slab, charge in r²SCAN's bands or a semimetal's gap on the k-mesh. They aren't statistical, and leave out the method's own error."}, "search": ["the learned potential PET-MAD, with D3's dispersion, relaxed 32 placings, and has a work of separation of 1.39 J/m² for this one", "GeTe ends, before relaxing and in one cell of its face, in GeTe, GeTe at 3.0 Å", "PtAl ends, before relaxing and in one cell of its face, in PtAl, PtAl at 0.9 Å, PtAl at 2.4 Å", "PtAl is chiral, and the search may have laid it in either hand"], "other_endings": [], "bonding": "shortest distance across 2.54 Å (Pt–Ge, the film's atom first); contacts within 1.17 times their covalent radii and 0.7 Å of both atoms' shortest: Pt–Ge 6.8 per nm² at 2.54–2.71 Å, Al–Ge 3.4 per nm² at 2.72–2.77 Å, Pt–Te 4.5 per nm² at 2.78–2.94 Å, Al–Te 3.4 per nm² at 2.81–2.93 Å", "structure": {"cell_A": [[4.204, 8.407, 0.0], [-8.407, 4.204, 0.0], [0.0, 0.0, 48.0]], "symbols": "Ge Te Ge Te Ge Te Ge Te Ge Te Ge Te Ge Te Ge Te Ge Te Ge Te Ge Te Ge Te Ge Te Ge Te Ge Te Ge Te Ge Te Ge Te Ge Te Ge Te Ge Te Ge Te Ge Te Ge Te Ge Te Ge Te Ge Te Ge Te Ge Te Ge Te Ge Te Ge Te Ge Te Ge Te Ge Te Ge Te Ge Te Ge Te Ge Te Ge Te Pt Al Al Pt Pt Al Al Pt Pt Al Al Pt Pt Al Al Pt Pt Al Al Pt Pt Al Al Pt Pt Al Al Pt Pt Al Al Pt Pt Al Al Pt Pt Al Al Pt Pt Al Al Pt Pt Al Al Pt Pt Al Al Pt Pt Al Al Pt Pt Al Al Pt Pt Al Al Pt Pt Al Al Pt Pt Al Al Pt Pt Al Al Pt Pt Al Al Pt", "substrate_atoms": 80, "positions_from_the_learned_potential_A": [[-2.1, 6.47, 7.02], [-4.2, 4.08, 6.84], [-4.21, 4.3, 9.68], [-2.1, 6.2, 9.8], [-2.1, 6.31, 12.82], [-4.2, 4.2, 12.82], [-4.2, 4.2, 15.79], [-2.1, 6.31, 15.79], [-2.1, 6.31, 18.77], [-4.2, 4.2, 18.77], [-4.2, 4.2, 21.74], [-2.1, 6.31, 21.74], [-2.07, 6.12, 24.65], [-4.2, 4.25, 24.66], [-4.19, 3.95, 27.75], [-1.96, 6.25, 27.55], [-2.1, 10.68, 7.02], [-4.2, 8.29, 6.84], [-4.21, 8.5, 9.68], [-2.1, 10.41, 9.8], [-2.1, 10.51, 12.82], [-4.2, 8.41, 12.82], [-4.2, 8.41, 15.79], [-2.1, 10.51, 15.79], [-2.1, 10.51, 18.77], [-4.2, 8.41, 18.77], [-4.2, 8.41, 21.74], [-2.1, 10.51, 21.74], [-2.15, 10.3, 24.7], [-4.19, 8.43, 24.67], [-4.25, 7.74, 28.5], [-2.1, 10.54, 27.52], [-6.3, 6.47, 7.02], [-4.2, 12.49, 6.84], [-0.0, 0.09, 9.68], [-6.3, 6.2, 9.8], [-6.31, 6.31, 12.82], [0.0, 0.0, 12.82], [0.0, 0.0, 15.79], [-6.31, 6.31, 15.79], [-6.31, 6.31, 18.77], [0.0, 0.0, 18.77], [0.0, 0.0, 21.74], [-6.31, 6.31, 21.74], [-6.32, 6.11, 24.62], [-0.0, 0.05, 24.68], [-8.29, 4.17, 28.04], [-6.52, 6.34, 27.73], [2.1, 6.47, 7.02], [0.0, 4.08, 6.84], [-0.0, 4.3, 9.68], [2.1, 6.2, 9.8], [2.1, 6.31, 12.82], [0.0, 4.2, 12.82], [0.0, 4.2, 15.79], [2.1, 6.31, 15.79], [2.1, 6.31, 18.77], [0.0, 4.2, 18.77], [0.0, 4.2, 21.74], [2.1, 6.31, 21.74], [2.11, 6.07, 24.6], [0.01, 4.24, 24.67], [0.14, 4.66, 28.37], [2.24, 6.29, 27.69], [-2.1, 2.27, 7.02], [0.0, 8.29, 6.84], [-0.0, 8.5, 9.68], [-2.1, 2.0, 9.8], [-2.1, 2.1, 12.82], [0.0, 8.41, 12.82], [0.0, 8.41, 15.79], [-2.1, 2.1, 15.79], [-2.1, 2.1, 18.77], [0.0, 8.41, 18.77], [0.0, 8.41, 21.74], [-2.1, 2.1, 21.74], [-2.11, 1.92, 24.66], [-0.0, 8.46, 24.65], [-0.13, 8.42, 27.84], [-2.18, 2.14, 27.69], [-3.97, 7.17, 41.11], [-6.46, 7.41, 41.16], [-5.02, 5.12, 40.29], [-5.43, 9.54, 40.2], [-3.03, 5.69, 38.6], [-4.7, 7.58, 38.69], [-1.96, 7.77, 37.69], [-5.75, 5.46, 37.69], [-3.94, 7.18, 36.15], [-6.46, 7.41, 36.15], [-4.98, 5.1, 35.17], [-5.39, 9.51, 35.18], [-3.01, 5.7, 33.62], [-4.67, 7.59, 33.64], [-1.97, 7.78, 32.62], [-5.75, 5.5, 32.65], [-3.9, 7.2, 30.98], [-6.44, 7.44, 31.12], [-4.92, 5.08, 30.15], [-5.32, 9.57, 30.12], [-1.86, 11.38, 41.11], [-4.36, 11.61, 41.16], [-2.92, 9.33, 40.29], [-7.54, 5.34, 40.2], [-0.93, 9.89, 38.6], [-2.6, 11.79, 38.69], [-4.06, 3.57, 37.69], [-3.65, 9.67, 37.69], [-1.84, 11.38, 36.15], [-4.36, 11.62, 36.15], [-2.89, 9.3, 35.16], [-7.49, 5.31, 35.19], [-0.91, 9.89, 33.63], [-2.58, 11.78, 33.65], [-4.04, 3.58, 32.65], [-3.67, 9.67, 32.63], [-6.0, 3.02, 31.19], [-4.35, 11.65, 31.12], [-2.75, 9.43, 30.09], [-7.45, 5.27, 30.16], [0.24, 5.07, 41.11], [-2.26, 5.3, 41.16], [-0.82, 3.02, 40.29], [-1.23, 7.44, 40.2], [1.17, 3.59, 38.6], [-0.5, 5.48, 38.69], [2.24, 5.67, 37.69], [-1.55, 3.36, 37.69], [0.27, 5.08, 36.15], [-2.26, 5.31, 36.15], [-0.78, 3.0, 35.17], [-1.2, 7.41, 35.18], [1.2, 3.61, 33.64], [-0.48, 5.47, 33.65], [2.23, 5.68, 32.64], [-1.54, 3.38, 32.66], [0.28, 5.08, 30.99], [-2.25, 5.31, 31.07], [-0.75, 2.91, 30.18], [-1.15, 7.47, 30.06], [2.34, 9.27, 41.11], [-0.15, 9.51, 41.16], [1.28, 7.22, 40.29], [-3.33, 3.24, 40.2], [3.27, 7.79, 38.6], [1.6, 9.68, 38.69], [0.14, 1.46, 37.69], [0.55, 7.57, 37.69], [2.37, 9.28, 36.15], [-0.16, 9.51, 36.15], [1.31, 7.19, 35.18], [-3.29, 3.21, 35.18], [3.3, 7.78, 33.66], [1.62, 9.67, 33.66], [0.15, 1.48, 32.68], [0.53, 7.55, 32.7], [2.36, 9.29, 31.21], [-0.16, 9.51, 31.1], [1.37, 7.26, 30.21], [-3.25, 3.19, 30.13]], "relaxed_positions_A": [[-2.1, 6.47, 7.02], [-4.2, 4.08, 6.84], [-4.21, 4.3, 9.68], [-2.1, 6.2, 9.8], [-2.1, 6.31, 12.82], [-4.2, 4.2, 12.82], [-4.2, 4.2, 15.79], [-2.1, 6.31, 15.79], [-2.1, 6.31, 18.77], [-4.2, 4.2, 18.77], [-4.2, 4.2, 21.74], [-2.1, 6.31, 21.74], [-2.08, 6.14, 24.64], [-4.21, 4.23, 24.65], [-4.22, 3.95, 27.79], [-1.96, 6.21, 27.59], [-2.1, 10.68, 7.02], [-4.2, 8.29, 6.84], [-4.21, 8.5, 9.68], [-2.1, 10.41, 9.8], [-2.1, 10.51, 12.82], [-4.2, 8.41, 12.82], [-4.2, 8.41, 15.79], [-2.1, 10.51, 15.79], [-2.1, 10.51, 18.77], [-4.2, 8.41, 18.77], [-4.2, 8.41, 21.74], [-2.1, 10.51, 21.74], [-2.14, 10.32, 24.67], [-4.21, 8.4, 24.7], [-4.15, 7.7, 28.6], [-2.13, 10.52, 27.52], [-6.3, 6.47, 7.02], [-4.2, 12.49, 6.84], [-0.0, 0.09, 9.68], [-6.3, 6.2, 9.8], [-6.31, 6.31, 12.82], [0.0, 0.0, 12.82], [0.0, 0.0, 15.79], [-6.31, 6.31, 15.79], [-6.31, 6.31, 18.77], [0.0, 0.0, 18.77], [0.0, 0.0, 21.74], [-6.31, 6.31, 21.74], [-6.31, 6.15, 24.59], [-0.01, 0.02, 24.74], [-8.27, 4.15, 28.02], [-6.5, 6.4, 27.84], [2.1, 6.47, 7.02], [0.0, 4.08, 6.84], [-0.0, 4.3, 9.68], [2.1, 6.2, 9.8], [2.1, 6.31, 12.82], [0.0, 4.2, 12.82], [0.0, 4.2, 15.79], [2.1, 6.31, 15.79], [2.1, 6.31, 18.77], [0.0, 4.2, 18.77], [0.0, 4.2, 21.74], [2.1, 6.31, 21.74], [2.12, 6.11, 24.6], [0.01, 4.22, 24.7], [0.21, 4.6, 28.37], [2.24, 6.38, 27.72], [-2.1, 2.27, 7.02], [0.0, 8.29, 6.84], [-0.0, 8.5, 9.68], [-2.1, 2.0, 9.8], [-2.1, 2.1, 12.82], [0.0, 8.41, 12.82], [0.0, 8.41, 15.79], [-2.1, 2.1, 15.79], [-2.1, 2.1, 18.77], [0.0, 8.41, 18.77], [0.0, 8.41, 21.74], [-2.1, 2.1, 21.74], [-2.09, 1.95, 24.62], [-0.01, 8.43, 24.65], [-0.14, 8.39, 27.9], [-2.18, 2.18, 27.8], [-3.97, 7.17, 41.19], [-6.47, 7.4, 41.23], [-5.03, 5.12, 40.37], [-5.44, 9.54, 40.28], [-3.04, 5.69, 38.68], [-4.71, 7.58, 38.77], [-1.97, 7.77, 37.77], [-5.76, 5.46, 37.77], [-3.94, 7.18, 36.22], [-6.47, 7.41, 36.23], [-4.99, 5.09, 35.24], [-5.4, 9.5, 35.26], [-3.0, 5.68, 33.68], [-4.66, 7.57, 33.7], [-1.95, 7.76, 32.68], [-5.73, 5.48, 32.73], [-3.89, 7.18, 31.07], [-6.44, 7.42, 31.19], [-4.91, 5.06, 30.24], [-5.3, 9.54, 30.16], [-1.87, 11.37, 41.19], [-4.36, 11.6, 41.23], [-2.93, 9.32, 40.37], [-7.54, 5.34, 40.28], [-0.94, 9.89, 38.68], [-2.61, 11.78, 38.77], [-4.07, 3.56, 37.77], [-3.66, 9.66, 37.77], [-1.84, 11.38, 36.22], [-4.37, 11.61, 36.23], [-2.9, 9.29, 35.24], [-7.5, 5.3, 35.27], [-0.91, 9.86, 33.7], [-2.58, 11.76, 33.72], [-4.02, 3.56, 32.73], [-3.64, 9.64, 32.69], [-5.99, 3.0, 31.27], [-4.34, 11.63, 31.16], [-2.73, 9.45, 30.11], [-7.44, 5.25, 30.2], [0.23, 5.07, 41.19], [-2.26, 5.3, 41.23], [-0.83, 3.02, 40.37], [-1.24, 7.44, 40.28], [1.17, 3.58, 38.68], [-0.5, 5.48, 38.77], [2.24, 5.66, 37.77], [-1.56, 3.36, 37.77], [0.26, 5.07, 36.22], [-2.26, 5.31, 36.23], [-0.79, 2.98, 35.25], [-1.2, 7.4, 35.25], [1.21, 3.58, 33.71], [-0.47, 5.44, 33.7], [2.24, 5.65, 32.67], [-1.52, 3.35, 32.73], [0.27, 5.05, 30.98], [-2.23, 5.31, 31.12], [-0.75, 2.86, 30.27], [-1.16, 7.47, 30.11], [2.33, 9.27, 41.19], [-0.16, 9.5, 41.23], [1.28, 7.22, 40.37], [-3.34, 3.23, 40.28], [3.27, 7.79, 38.68], [1.6, 9.68, 38.77], [0.14, 1.46, 37.77], [0.55, 7.56, 37.77], [2.36, 9.28, 36.22], [-0.16, 9.51, 36.23], [1.31, 7.18, 35.25], [-3.3, 3.2, 35.26], [3.31, 7.74, 33.71], [1.62, 9.64, 33.73], [0.17, 1.45, 32.75], [0.55, 7.51, 32.76], [2.37, 9.25, 31.29], [-0.15, 9.5, 31.17], [1.36, 7.23, 30.25], [-3.25, 3.17, 30.2]], "largest_force_eV_per_A": 0.02}, "notes_on_the_results": {"warnings": ["The Fermi level has reached r²SCAN's own valence band, whose carriers hold it back, so the barriers are less sure. The edges are read just behind the relaxed atoms.", "A negative barrier's size isn't reliable, since the edges were corrected after the charge had settled, and the k-mesh misses the band's extremum. It means that there is little or no barrier, and that the other is about the gap."]}, "run_times": ["structure search with the learned potential PET-MAD and D3 (160 atoms): 251 s on 16 vCPUs (Intel Xeon).", "r²SCAN+rVV10 potentials and edges of a bulk crystal in our DFT code (2 atoms): 3 s on 16 vCPUs (AMD EPYC).", "HSE06 band edges of a bulk crystal in our DFT code (2 atoms): 5 s on 16 vCPUs (AMD EPYC).", "r²SCAN+rVV10 relaxation of a slab in our DFT code, 3 runs (80 to 160 atoms): 117 to 895 s each on 16 vCPUs (AMD EPYC, Intel Xeon).", "r²SCAN+rVV10 single point of a slab in our DFT code (160 atoms): 388 s on 60 vCPUs (Intel Xeon).", "r²SCAN+rVV10 single point of a slab in our DFT code, 2 runs (80 atoms): 82 to 275 s each on 16 vCPUs (AMD EPYC, Intel Xeon)."]}